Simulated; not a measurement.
{"formula": "Fr4TlF5", "space_group": "I4", "property": "Bader charges", "method": {"name": "r²SCAN, with Bader's analysis of the density", "program": "our DFT code", "known_error": "In our tests on over 100 crystals, our DFT code's and VASP's mean charges of an element differed by 0.01 e in the median, and by about 0.3 e at most, in perchlorates, where our DFT code's match a calculation with all the electrons."}, "notes": ["A Bader charge is not an oxidation state: in a salt it's usually smaller, and in an alloy it also counts how the atoms share the space.", "Our own script averages the atoms' charges, and gives any maximum of the density on a bond between two like atoms of a non-metal or metalloid to those atoms.", "The values leave out spin–orbit coupling.", "The remaining notes are on the crystal's structure and ground state.", "Nearly all the compounds of Fr from which the hull is built are copies of like elements' compounds, so a missing competing phase is likelier than usual.", "Without spin–orbit coupling, the gap in r²SCAN of a halide of Tl or Pb is typically about 10% too narrow.", "With spin–orbit coupling a gap in r²SCAN is usually too narrow, so it needn't be nearer the real one than the gap without."], "structure": {"cell": {"a": 9.475, "c": 6.174}, "sites": [["Fr", "8c", 0.0995, 0.2964, 0], ["Tl", "2a", 0, 0, 0.5155], ["F", "2a", 0, 0, 0.1322], ["F", "8c", 0.0925, 0.2843, 0.4976]], "relaxed_in": "r²SCAN", "starting_structure": "a guess, made by putting other elements into another crystal's structure, with its cell estimated from like compounds, by learned potentials and a fit to DFT's volumes"}, "values": {"mean_charges_e": {"Fr": 0.9, "Tl": 0.79, "F": -0.88}, "mean_basin_volumes_Å3": {"Fr": 39.4, "Tl": 31.8, "F": 17.5}}, "ground_state": {"method": "r²SCAN", "program": "our DFT code", "energy_above_hull_meV_per_atom": 13, "magnetic_order": "none"}, "run_times": {"this_property": ["Our DFT code, r²SCAN single point with Bader charges (10 atoms, 160 k-points): 56 s on 4 vCPUs (Intel Xeon)."]}}